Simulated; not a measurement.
{"reaction": "GeH2(OCH3)2 + CH3OH → GeH(OCH3)3 + H2", "what": "Protolysis in the gas: the CH3O of CH3OH takes the place of H on Ge, and that leaves with its H.", "about": "One reaction of two uncharged molecules in the gas. The first is a precursor for atomic layer or chemical vapour deposition, a fragment of one or the product of its earlier exchanges, and the other a co-reactant, etchant, by-product or radical that it may meet. Such reactions run where doses overlap, and are only analogues of those on a surface. The reaction was listed by rule, so the same pair may react faster in another way, and its molecules may never have been made. Each is taken as a monomer, though some, such as BH3 and many of Al's, dimerise. Formulas show which atoms are joined, and no multiple bonds.", "method": {"program": "PySCF 2.15.1, in Gaussian basis sets with density fitting. Elements beyond Kr have scalar-relativistic core potentials, and lighter ones no relativity.", "search": "The learned potential OrbMol-v2 searched each molecule's shapes, conformers and spins. It sought the path from random guesses with the bonds half made, and by drawing the free molecules together, and followed each saddle down on both sides. Isomers of one complex are taken to interconvert freely.", "structures": "The lowest few forms of each molecule and the lowest path's saddles were relaxed in ωB97X-D3(BJ), in def2-TZVP with def2-SVP on C and H. So were that path's intermediates, and the reactants' complex and the deepest one where the potential binds them by over 34 kJ/mol, in one whole spin. That functional also gave the harmonic vibrations (by finite differences), the dipoles, the Mayer bond orders and the Hirshfeld charges, whose free atoms are spherical, spin-restricted Hartree–Fock ones.", "energies": "Single points on those structures in def2-TZVPD, with no counterpoise correction. ωB97M-V is the main method, and each molecule has the spin that is lowest in it. Open shells are unrestricted, and so is a singlet saddle, pair's complex or molecule with a partly filled d shell, where ωB97X-D3(BJ) finds that lower. Those states were tested for stability only in that functional, from which the others start. The d⁰ molecules of Cr, Ru and Os were tested too, unless a doubt says otherwise, but are taken as open shells only where all four functionals prefer that by 8 kJ/mol or more, since exact exchange favours it. Other singlet molecules are restricted and untested. r²SCAN has no exact exchange, and usually puts barriers too low. Spin–orbit coupling is left out, but for the levels of free O, OH and halogen atoms, which are from separate first-order PBE0 runs in our DFT code.", "CCSD(T)": "On restricted Hartree–Fock orbitals with a frozen core, in def2-TZVPP, plus MP2's change on going to def2-QZVPP. It isn't extrapolated to a complete basis. Transition metals' outer s and p shells, and the d shells of Ga to Br and In to I, are correlated in these valence bases with no counterpoise correction, which overbinds their saddles and complexes (by up to 26 kJ/mol, or 39%, in a few tests in MP2).", "thermal_terms": "Ideal gases at 1 bar, of rigid rotors with unscaled harmonic vibrations, each in one conformer. The entropy of modes under about 100 cm⁻¹ is damped by Grimme's formula. All the methods share these terms.", "rates": "Transition-state theory from the free reactants over each saddle, with Eckart's tunnelling. That is in series with their meeting, as hard spheres 5 Å across, and with the products' parting, by detailed balance with such a meeting (or for a single product, with its falling apart at kT/h). They're forward rates, in the limit of high pressure, with any complex in a steady state. An error of 10 kJ/mol changes one eightfold at 300 °C. The shared entropies' error can be tenfold too, and isn't in the spread."}, "known_errors": ["Against measurements on small molecules, ωB97M-V missed three of our five marks. Its reaction enthalpies are off by 7 kJ/mol on average (8%) in 27 cases with no transition metal, which passed, and by 20 (24%) in 14 with one, which missed. Its 16 rates of abstraction are off threefold on average, which passed. Its 12 other rates are off twentyfold, and their changes between like cases by 106%, which missed. The worst are its only two of transition metals: Ti(NMe2)4 with NH3 is ten million times too slow, for no known reason, and Fe(CO)4 with H2, which changes spin, 20,000 times too fast. Its 20 activation energies are off by 7 kJ/mol (42%), which missed. In that order CCSD(T), which lacks that Ti case, is off by 6%, 16%, elevenfold, eightfold and 21%. Four more cases have no calculated rate. Nearly all the rates are of silanes and germanes, and none is of Mo, W, Ru, Rh or Ir, nor of an exchange between centres, a silylation, an addition to an oxo or a transfer of O.", "In 47 random cases with a rate, most of them small, a separate search from other random starts gave one over ten times higher in 1 (2%), by 300,000 times, and over ten times lower in 2.", "DFT refines only the potential's lowest saddle for a stage, unless that fails. "], "molecules": {"GeH2(OCH3)2": {"spin": "singlet", "reacting_bonds": ["Ge–H 1.53 Å, order 0.94"], "charges_e": ["Ge +0.48"], "dipole_D": 0.17, "symmetry_number": 2}, "CH3OH": {"spin": "singlet", "reacting_bonds": ["H–O 0.96 Å, order 0.98"], "dipole_D": 1.78, "symmetry_number": 1}, "GeH(OCH3)3": {"spin": "singlet", "reacting_bonds": ["Ge–O 1.77 Å, order 1.06"], "charges_e": ["Ge +0.57"], "dipole_D": 1.61, "symmetry_number": 1}, "H2": {"spin": "singlet", "reacting_bonds": ["H–H 0.76 Å, order 1.00"], "dipole_D": 0.0, "symmetry_number": 2}}, "reaction_enthalpy_at_298_K_kJ_mol": {"ωB97M-V": -37.4, "PW6B95-D3(BJ)": -36.6, "PBE0-D3(BJ)": -30.5, "r²SCAN-D4": -42.2, "CCSD(T)": -41.4, "range": "11.7 kJ/mol, 31% of their mean size", "signs": "agree"}, "of_which_zero_point_kJ_mol": -17.8, "reaction_entropy_at_298_K_J_mol_K": -38.4, "ωB97M-V_reaction_free_energy_at_1_bar_kJ_mol": {"100 °C": -22.6, "200 °C": -18.5, "300 °C": -14.5, "400 °C": -10.8}, "paths": [{"whole_spin": "singlet", "tries": 208, "path": "The lowest found. A lower one may exist.", "stages": [{"saddle_between": "the reactants' complex and the products' complex, by descents on the potential, whose saddle is like this one", "imaginary_mode_cm-1": "1241i", "enthalpy_over_the_free_reactants_at_298_K_kJ_mol": {"ωB97M-V": 135.8, "PW6B95-D3(BJ)": 136.3, "PBE0-D3(BJ)": 128.6, "r²SCAN-D4": 117.5, "CCSD(T)": 140.9, "range": "23.4 kJ/mol, 18% of their mean size", "signs": "agree"}, "of_which_zero_point_kJ_mol": -6.5, "entropy_at_298_K_J_mol_K": -165.9, "parting": ["Ge–H 1.93 Å, order 0.46", "H–O 1.15 Å, order 0.50"], "forming": ["Ge–O 1.97 Å, order 0.56", "H–H 1.11 Å, order 0.43"], "other_bonds_between_the_two": ["Ge–H 2.01 Å, order 0.14"], "charge_on_the_first_reactants_atoms_e": -0.06, "structure_Å": "C 0.00 0.00 0.00; H -0.46 0.79 0.61; H 0.34 0.44 -0.95; H -0.77 -0.76 -0.22; O 1.08 -0.55 0.73; Ge 2.01 -1.91 0.06; H 2.41 -3.70 -0.53; H 3.13 -2.00 1.11; O 2.28 -1.30 -1.57; C 3.02 -2.03 -2.54; H 4.07 -2.19 -2.23; H 2.57 -3.02 -2.74; H 3.01 -1.44 -3.47; C -0.12 -3.37 1.53; H -1.01 -3.99 1.39; H 0.57 -3.87 2.24; H -0.41 -2.39 1.94; O 0.51 -3.16 0.27; H 1.38 -3.81 -0.12"}]}], "rates": {"°C": [100, 200, 300, 400], "log10_rate_constant_cm3_per_molecule_and_s": {"ωB97M-V": [-33.6, -29.7, -27.1, -25.2], "PW6B95-D3(BJ)": [-33.7, -29.8, -27.1, -25.2], "PBE0-D3(BJ)": [-32.6, -28.9, -26.4, -24.6], "r²SCAN-D4": [-31.1, -27.7, -25.4, -23.7], "CCSD(T)": [-34.3, -30.3, -27.5, -25.6], "range": [3.2, 2.6, 2.1, 1.9]}, "ωB97M-V_log10_chance_per_collision": [-24.3, -20.4, -17.8, -15.9], "ωB97M-V_limited_at_300_°C_by": "a saddle", "ωB97M-V_tunnelling_factor_at_the_highest_saddle": [3.3, 2.0, 1.6, 1.4]}, "run_times": ["search over shapes, conformers and spins, with the learned potential OrbMol-v2, 4 runs (2 to 17 atoms): 12 to 78 s each on 4 vCPUs (AMD EPYC, Intel Xeon).", "ωB97X-D3(BJ) relaxations and vibrations, and single points in four functionals, in PySCF, 2 runs (13 to 17 atoms): 347 to 866 s each on 8 vCPUs (AMD EPYC, Intel Xeon).", "ωB97X-D3(BJ) relaxations and vibrations, and single points in four functionals, in PySCF, 2 runs (2 to 6 atoms): 8 to 31 s each on 4 vCPUs (AMD EPYC).", "search for a reaction's path, with the learned potential OrbMol-v2, 2 runs (19 atoms): 561 to 602 s each on 16 vCPUs (AMD EPYC).", "ωB97X-D3(BJ) saddle search and vibrations, and single points in four functionals, in PySCF (19 atoms): 1,567 s on 8 vCPUs (AMD EPYC).", "CCSD(T) in a triple-zeta basis, and MP2 in that and a quadruple-zeta one, in PySCF, 2 runs (17 to 19 atoms): 1,849 to 2,087 s each on 32 vCPUs (AMD EPYC).", "CCSD(T) in a triple-zeta basis, and MP2 in that and a quadruple-zeta one, in PySCF (13 atoms): 618 s on 16 vCPUs (AMD EPYC).", "CCSD(T) in a triple-zeta basis, and MP2 in that and a quadruple-zeta one, in PySCF, 2 runs (2 to 6 atoms): 4 to 21 s each on 4 vCPUs (AMD EPYC)."]}